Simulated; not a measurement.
{"material": "amorphous Si₇₇Al₂₃ oxynitride with 40% N", "family": "silicate, aluminate and oxynitride glasses", "design": {"Al": 23, "Mg": 0, "Sr": 0, "La": 0, "Y": 0, "Sc": 0, "Ta": 0, "Ti": 0, "nitrogen": 40}, "nominal_atomic_percent": {"Si": 29.95, "Al": 8.95, "O": 36.66, "N": 24.44}, "method": "One small cell of this glass, which a learned potential quenched from the melt. r²SCAN in the DFT code relaxed the atoms without spin, in a cell whose volume the potential had set, and HSE06 was run on the result. A gap lies between a cell's highest filled and lowest empty levels at Γ, so tail and defect states count. The formation energy is from the elements' crystals and O₂ and N₂ molecules, with no correction. The quench is many orders of magnitude faster than any real melt's, and the glass has no hydrogen or pores, so a deposited film may be denser or lighter. This composition may crystallise, unmix or lose nitrogen when it is really melted.", "check_against_measurements": "None of these values has been checked against measurements.", "atoms_in_the_cell": {"Al": 7, "N": 19, "O": 30, "Si": 24}, "shows_crystalline_order": false, "formation_energy_ev_per_atom": -2.106, "r2scan_gap_ev": 2.878, "hse06_gap_ev": 3.804, "relaxation": {"converged": true, "steps": 6, "energy_change_ev": -0.123, "largest_force_left_ev_per_angstrom": 0.018}, "structure_from_the_learned_potential": {"cubic_cell_side_angstrom": 9.951, "positions_angstrom": {"Al": [[4.821, 3.591, 3.729], [5.491, 6.228, 3.276], [8.122, 6.877, 1.183], [0.207, 5.719, 5.3], [1.147, 7.802, 2.037], [9.442, 0.699, 8.225], [2.626, 1.256, 2.457]], "N": [[4.016, 3.685, 0.002], [9.439, 7.44, 5.056], [8.957, 3.848, 1.627], [9.808, 6.526, 1.745], [6.945, 5.833, 2.209], [1.904, 5.281, 5.868], [1.221, 0.091, 8.347], [1.744, 7.96, 6.499], [0.754, 7.166, 8.97], [8.524, 1.876, 4.829], [3.079, 6.011, 8.407], [6.585, 3.081, 3.139], [5.619, 4.907, 7.853], [4.14, 1.077, 8.389], [7.93, 6.22, 9.356], [9.006, 8.821, 7.469], [6.836, 6.94, 6.237], [9.184, 1.489, 9.921], [5.312, 7.902, 3.989]], "O": [[9.937, 4.767, 3.856], [5.237, 9.296, 6.412], [7.358, 3.526, 9.478], [4.274, 5.047, 2.572], [6.429, 1.63, 6.838], [3.682, 0.074, 3.104], [0.509, 9.39, 1.495], [4.207, 6.856, 6.181], [7.908, 9.101, 0.782], [1.681, 8.018, 3.679], [5.739, 1.358, 0.616], [7.461, 4.037, 6.217], [0.636, 0.074, 5.17], [3.639, 3.199, 4.911], [1.164, 2.655, 5.673], [2.522, 7.089, 1.147], [5.573, 5.079, 4.752], [3.676, 2.724, 2.37], [1.111, 1.691, 3.21], [6.321, 9.578, 8.762], [1.726, 4.42, 1.695], [8.925, 2.123, 7.418], [6.221, 0.489, 3.696], [3.163, 3.551, 7.391], [9.218, 5.992, 7.066], [2.925, 1.1, 0.539], [3.178, 8.565, 9.124], [9.866, 4.313, 9.118], [5.507, 8.92, 1.528], [8.417, 0.983, 2.443]], "Si": [[5.531, 0.452, 7.555], [5.406, 7.848, 5.696], [3.945, 4.541, 8.403], [7.413, 1.592, 3.531], [3.316, 4.131, 1.567], [8.474, 7.523, 6.457], [6.36, 9.753, 0.425], [2.753, 0.178, 8.988], [0.899, 8.422, 5.011], [0.234, 4.955, 2.251], [2.459, 3.648, 5.901], [9.55, 5.897, 8.725], [6.328, 5.237, 6.224], [7.501, 4.264, 2.387], [2.71, 6.533, 6.709], [8.941, 3.184, 0.02], [6.892, 4.967, 8.964], [2.427, 7.138, 9.51], [7.812, 2.415, 6.32], [5.13, 9.35, 3.11], [0.37, 1.612, 4.67], [9.15, 0.307, 1.197], [4.336, 1.942, 9.891], [0.728, 8.484, 7.807]]}}, "structure_relaxed_by_dft": {"cubic_cell_side_angstrom": 9.951, "positions_angstrom": {"Al": [[4.799, 3.568, 3.741], [5.464, 6.225, 3.291], [8.132, 6.796, 1.195], [0.239, 5.74, 5.272], [1.148, 7.791, 2.04], [9.457, 0.714, 8.21], [2.612, 1.236, 2.462]], "N": [[4.003, 3.696, 0.016], [9.415, 7.439, 5.023], [8.929, 3.867, 1.62], [9.806, 6.521, 1.771], [6.909, 5.81, 2.211], [1.93, 5.265, 5.842], [1.224, 0.09, 8.338], [1.712, 7.936, 6.494], [0.76, 7.186, 8.982], [8.524, 1.891, 4.832], [3.067, 6.016, 8.398], [6.568, 3.068, 3.156], [5.597, 4.907, 7.868], [4.144, 1.08, 8.395], [7.936, 6.197, 9.37], [9.014, 8.839, 7.443], [6.83, 6.944, 6.244], [9.238, 1.513, 9.92], [5.317, 7.906, 3.988]], "O": [[9.928, 4.741, 3.867], [5.237, 9.308, 6.403], [7.381, 3.518, 9.433], [4.253, 5.03, 2.606], [6.423, 1.641, 6.805], [3.699, 0.061, 3.065], [0.518, 9.385, 1.483], [4.204, 6.871, 6.186], [7.921, 9.172, 0.754], [1.688, 8.012, 3.68], [5.726, 1.367, 0.623], [7.448, 4.053, 6.243], [0.598, 0.065, 5.164], [3.645, 3.147, 4.929], [1.171, 2.627, 5.701], [2.533, 7.061, 1.154], [5.557, 5.071, 4.767], [3.67, 2.708, 2.371], [1.121, 1.697, 3.23], [6.346, 9.625, 8.743], [1.719, 4.422, 1.723], [8.919, 2.143, 7.417], [6.236, 0.478, 3.694], [3.178, 3.54, 7.395], [9.235, 6.01, 7.071], [2.918, 1.104, 0.532], [3.188, 8.574, 9.158], [9.89, 4.331, 9.124], [5.541, 8.916, 1.505], [8.435, 1.011, 2.44]], "Si": [[5.534, 0.472, 7.538], [5.401, 7.855, 5.701], [3.919, 4.545, 8.415], [7.422, 1.584, 3.536], [3.299, 4.121, 1.596], [8.485, 7.522, 6.449], [6.372, 9.777, 0.405], [2.753, 0.176, 8.984], [0.879, 8.421, 4.998], [0.218, 4.946, 2.273], [2.46, 3.626, 5.907], [9.566, 5.913, 8.729], [6.316, 5.256, 6.229], [7.472, 4.247, 2.396], [2.693, 6.536, 6.693], [8.964, 3.196, 0.016], [6.906, 4.956, 8.925], [2.429, 7.142, 9.518], [7.814, 2.424, 6.321], [5.15, 9.342, 3.086], [0.375, 1.604, 4.681], [9.167, 0.326, 1.19], [4.326, 1.938, 9.906], [0.718, 8.487, 7.801]]}}, "run_times": ["a learned potential's quench at 7 K/ps in LAMMPS, 4 melts to a run, 4 runs (401 atoms): 4,968 to 5,051 s each on 4 vCPUs (AMD EPYC).", "a learned potential's quench of 6 small cells in LAMMPS (77 atoms): 232 s on 4 vCPUs (AMD EPYC).", "r²SCAN relaxation, 6 runs (77 to 80 atoms): 21 to 58 s each on 16 vCPUs (AMD EPYC, Intel Xeon).", "r²SCAN single point, 6 runs (77 to 80 atoms): 4 to 18 s each on 16 vCPUs (AMD EPYC, Intel Xeon).", "HSE06 single point, 6 runs (77 to 80 atoms): 36 to 91 s each on 16 vCPUs (AMD EPYC, Intel Xeon)."]}